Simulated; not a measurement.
{"property": "how strain changes a point defect's energies", "host": "hexagonal La2O3", "formula": "La2O3", "defect": "C on a site of O", "symbol": "C_O", "method": "Plane-wave PAW DFT, in a supercell of 120 sites with one k-point away from Γ, Gaussian smearing of 0.01 eV and no symmetry, at 0 K and without vibrations, dispersion or spin–orbit coupling. Each charge starts from its own lowest site, structure and spin, which a search of many sites, rebonded shapes and random moves had found in r²SCAN and HSE06, without strain and with an older build. HSE06 relaxed the atoms to 0.005 eV/Å without strain, and to 0.01 at each strain of the series. DD-r²SCAN and r²SCAN each moved the atoms again, without strain. Each method has its own lattice and elastic constants, and its cutoff's middle is 510 eV in HSE06, 570 eV in DD-r²SCAN and 570 eV in r²SCAN. DD-r²SCAN is a dielectric-dependent global hybrid on r²SCAN, whose 22.5% of exact exchange is the inverse of r²SCAN's optical permittivity. Each relaxed cell was searched for lower electronic states, with an open shell's net spin held. A strained one starts from the unstrained structure and magnetic order, so another form may come lower under strain. Dipoles come from the stress less the perfect supercell's, averaged over the defect's own symmetry. Charged formation energies have Kumagai and Oba's correction, with r²SCAN's static permittivity and its slope in the strain. Their dipoles take the band edge's own slope, in place of the program's estimated offset.", "known_error": "Against measurements, and as a share of their mean size, HSE06 missed the volumes of 12 dopants in Si, Ge, GaAs and diamond by 20% on average, the pressure shifts of 16 levels in Si, Ge, GaAs and InP by 19%, and the traceless dipoles of 6 defects in Si and diamond by 26%, with every clear sign right. Most of those levels' shifts are largely the band's own. No other host was checked, and so no oxide or nitride.", "definitions": "Strain and stress are positive in tension. The conventional cell's a lies along x and its b in the plane of x and y, and tensors are listed as xx, yy, zz, yz, xz and xy. The elastic dipole is minus the formation energy's slope in the strain, with the atoms' chemical potentials fixed. The relaxation volume is that energy's slope in the pressure, where 1 Å³ is 6.24 meV/GPa. It's the crystal's change of volume at a fixed number of sites. An atom's listed neighbours are only its nearest, and may leave out bonds that are over about a tenth longer. A charged defect's values depend on where its electrons go, and have the Fermi level tied to the valence band's top unless they name the conduction band. Where a strain splits either edge, dipoles and slopes take its mean, while the series takes the highest valence state and the lowest conduction one. In this host two valleys of the valence band's top are nearly level, so its slope is a blend of theirs. Under biaxial strain the crystal is a film on the named plane with a free face, and under uniaxial stress a bar along the named direction with free sides, both by linear elasticity. Slopes are for the printed orientation under each equivalent plane or direction. The series takes at each sign the one that lowers the energy most, as if the defect could turn. Each charge is oriented and turned by itself, so the difference of two charges' printed slopes needn't be a level's. The values hold only for the printed form and its copies under the host's symmetry. Any form on an unlike site or along an unlike bond wasn't strained, though it can lie close in energy and have slopes of the other sign.", "notes": ["By the search it can also take the charge +2, +4 and +6, at which it wasn't strained.", "All the methods share a supercell and k-point that needn't have the host's symmetry. Where an unpaired electron has nearly equal orbitals to choose from, that can pick one or turn the dipole.", "In DD-r²SCAN and r²SCAN the dipole of the charge 0 has other axes than in HSE06, so that state has turned or taken another distortion."], "host_crystal": {"space_group": "P-3m1", "a_b_c_Å": {"HSE06": [3.919, 3.919, 6.139], "DD-r²SCAN": [3.923, 3.923, 6.111], "r²SCAN": [3.935, 3.935, 6.127]}, "volume_per_atom_Å3": {"HSE06": 16.33, "DD-r²SCAN": 16.29, "r²SCAN": 16.43}, "bulk_modulus_GPa": {"HSE06": 117, "DD-r²SCAN": 121, "r²SCAN": 116}, "elastic_constants_in_HSE06_GPa": {"C11": 215, "C12": 127, "C13": 83, "C14": 35, "C24": -35, "C33": 138, "C44": 63, "C56": 35, "C66": 44}, "band_gap_eV": {"HSE06": 5.28, "DD-r²SCAN": 6.05, "r²SCAN": 4.23}, "gap_under_pressure_meV_per_GPa": {"HSE06": 5.2, "DD-r²SCAN": 3.0, "r²SCAN": 1.8}, "dipole_to_add_per_unit_charge_for_the_conduction_band_in_HSE06_eV": [3.6, 3.6, -1.3, 0.0, 0.0, 0.0]}, "states": [{"charge": 0, "net_spin_μB": 2, "structure_in_HSE06": {"point_group_within_0.04_Å": "-1", "in_words": "One C has 6 La at 2.77 to 2.79 Å and 6 O at 3.12 to 3.19 Å, and lies on a site of O, which in the perfect crystal has 6 neighbours at a mean 2.73 Å. The largest moments, in μB, are 1.26 on C, 0.12 on La and 0.12 on La.", "nearest_atoms_Å": ["C 0.00 0.00 0.00", "La 2.00 -1.13 1.56", "La -2.00 1.13 -1.56", "La 0.03 2.31 1.56", "La 2.00 1.17 -1.56", "La -2.00 -1.17 1.56", "La -0.03 -2.31 -1.56", "O 1.93 -1.12 -2.18", "O -1.93 1.12 2.18", "O 0.00 2.25 -2.20", "O 0.00 -2.25 2.20", "O 1.98 1.14 2.23", "O -1.98 -1.14 -2.23"]}, "Bader_charges_and_volumes_in_HSE06": "C -1.28 e and 18.5 Å³; the perfect host's La +2.13 e and 18.6 Å³; the perfect host's O -1.42 e and 14.8 Å³", "elastic_dipole_eV": {"HSE06": [6.1, 5.7, 5.5, 0.4, 1.1, 1.3], "DD-r²SCAN": [4.9, 7.5, 6.0, -1.1, 0.2, 0.5], "r²SCAN": [4.5, 7.1, 5.4, -1.2, 0.0, 0.0]}, "relaxation_volume_Å3": {"HSE06": 7.7, "DD-r²SCAN": 8.1, "r²SCAN": 7.7}, "slopes_of_the_formation_energy": {"meV_per_%_of_biaxial_strain": {"(0 0 1)": {"HSE06": -51, "DD-r²SCAN": -49, "r²SCAN": -47}}, "meV_per_%_of_strain_under_uniaxial_stress": {"[1 0 0]": {"HSE06": -8, "DD-r²SCAN": 2, "r²SCAN": 2}, "[1 1 0]": {"HSE06": -19, "DD-r²SCAN": -21, "r²SCAN": -15}, "[0 1 0]": {"HSE06": 2, "DD-r²SCAN": -10, "r²SCAN": -15}}}}, {"charge": -1, "net_spin_μB": 1, "structure_in_HSE06": {"point_group_within_0.04_Å": "-3m", "in_words": "One C has 6 La at 2.72 to 2.73 Å and 6 O at 3.20 Å, and lies on a site of O, which in the perfect crystal has 6 neighbours at a mean 2.73 Å. The largest moments, in μB, are 0.61 on C.", "nearest_atoms_Å": ["C 0.00 0.00 0.00", "La 1.95 1.12 -1.53", "La -1.95 -1.12 1.53", "La 1.95 -1.12 1.53", "La -1.95 1.12 -1.53", "La 0.00 2.26 1.53", "La 0.00 -2.26 -1.53", "O 1.98 -1.15 -2.24", "O 0.00 2.28 -2.24", "O 1.98 1.15 2.24", "O -1.98 -1.15 -2.24", "O 0.00 -2.28 2.24", "O -1.98 1.15 2.24"]}, "Bader_charges_and_volumes_in_HSE06": "C -1.72 e and 19.1 Å³", "elastic_dipole_eV": {"HSE06": [6.6, 6.6, 6.4, 0.0, 0.0, 0.0], "DD-r²SCAN": [7.0, 7.0, 6.8, 0.0, 0.0, 0.0], "r²SCAN": [7.1, 7.1, 5.8, 0.0, 0.0, 0.0]}, "relaxation_volume_Å3": {"HSE06": 8.9, "DD-r²SCAN": 9.2, "r²SCAN": 8.6}, "relaxation_volume_with_the_Fermi_level_at_the_conduction_band_Å3": {"HSE06": 8.0, "DD-r²SCAN": 8.7, "r²SCAN": 8.3}, "slopes_of_the_formation_energy": {"meV_per_%_of_biaxial_strain": {"(0 0 1)": {"HSE06": -54, "DD-r²SCAN": -54, "r²SCAN": -68}}, "meV_per_%_of_strain_under_uniaxial_stress": {"[1 0 0], [1 1 0], [0 1 0]": {"HSE06": -9, "DD-r²SCAN": -10, "r²SCAN": -13}}}}, {"charge": -2, "net_spin_μB": 0, "structure_in_HSE06": {"point_group_within_0.1_Å": "-3m", "in_words": "One C has 6 La at 2.67 to 2.68 Å, and lies on a site of O, which in the perfect crystal has 6 neighbours at a mean 2.73 Å.", "nearest_atoms_Å": ["C 0.00 0.00 0.00", "La 1.90 -1.09 1.52", "La 1.90 1.09 -1.52", "La -1.90 -1.09 1.52", "La -1.90 1.09 -1.52", "La 0.00 2.20 1.52", "La 0.00 -2.20 -1.52"]}, "Bader_charges_and_volumes_in_HSE06": "C -2.10 e and 19.6 Å³", "elastic_dipole_eV": {"HSE06": [9.8, 9.8, 9.0, 0.0, 0.0, 0.0], "DD-r²SCAN": [10.2, 10.2, 9.1, 0.0, 0.0, 0.0], "r²SCAN": [10.6, 10.6, 7.3, 0.0, 0.0, 0.0]}, "relaxation_volume_Å3": {"HSE06": 12.7, "DD-r²SCAN": 12.6, "r²SCAN": 11.8}, "relaxation_volume_with_the_Fermi_level_at_the_conduction_band_Å3": {"HSE06": 11.0, "DD-r²SCAN": 11.7, "r²SCAN": 11.2}, "slopes_of_the_formation_energy": {"meV_per_%_of_biaxial_strain": {"(0 0 1)": {"HSE06": -87, "DD-r²SCAN": -89, "r²SCAN": -119}}, "meV_per_%_of_strain_under_uniaxial_stress": {"[1 0 0], [1 1 0], [0 1 0]": {"HSE06": -15, "DD-r²SCAN": -17, "r²SCAN": -23}}}}], "levels": [{"transition": "(0/-1)", "above_the_valence_band_eV": {"HSE06": 3.01, "DD-r²SCAN": 3.56, "r²SCAN": 2.3}, "growth_of_its_distance_from_the_valence_band_meV_per_GPa": {"HSE06": 7, "DD-r²SCAN": 7, "r²SCAN": 6}, "growth_of_its_distance_from_the_conduction_band_meV_per_GPa": {"HSE06": -2, "DD-r²SCAN": -4, "r²SCAN": -4}}, {"transition": "(-1/-2)", "above_the_valence_band_eV": {"HSE06": 3.64, "DD-r²SCAN": 4.26, "r²SCAN": 2.95}, "growth_of_its_distance_from_the_valence_band_meV_per_GPa": {"HSE06": 24, "DD-r²SCAN": 22, "r²SCAN": 20}, "growth_of_its_distance_from_the_conduction_band_meV_per_GPa": {"HSE06": -19, "DD-r²SCAN": -19, "r²SCAN": -18}}], "agreement_of_the_methods": "Each of the defect's volumes and slopes has 3 methods. Of the 16 that aren't close to zero, they differ on the sign of 2 (the uniaxial slope for the charge 0 on [1 0 0] and the uniaxial slope for the charge 0 on [0 1 0]), and their range is a median 19% of the largest size. They agree on the order of the charges' volumes.", "series_in_HSE06": {"hydrostatic_pressure": {"volume_change_%": [-1.5, 0.0, 1.5], "pressure_GPa": [1.81, 0.0, -1.7], "band_gap_eV": [5.284, 5.28, 5.272], "charge_0": {"change_in_formation_energy_meV": [86, 0, -84], "mean_distance_from_C_to_its_6_nearest_La_Å": [2.769, 2.786, 2.804]}, "charge_-1": {"change_in_formation_energy_meV": [96, 0, -93], "mean_distance_from_C_to_its_6_nearest_La_Å": [2.711, 2.727, 2.742]}, "charge_-2": {"change_in_formation_energy_meV": [134, 0, -134], "mean_distance_from_C_to_its_6_nearest_La_Å": [2.657, 2.671, 2.685]}, "(0/-1)_above_the_valence_band_eV": [3.026, 3.015, 3.005], "(-1/-2)_above_the_valence_band_eV": [3.679, 3.641, 3.6]}, "biaxial_strain_on_(0 0 1)": {"strain_%": [-2.0, -1.0, 0.0, 1.0, 2.0], "stress_GPa": [-5.24, -2.52, 0.0, 2.3, 4.39], "volume_change_per_unit_strain": 0.79, "band_gap_eV": [5.377, 5.353, 5.28, 5.163, 5.05], "rise_of_the_valence_top_beyond_its_mean_slope_meV": [62, 15, 0, 29, 56], "charge_0": {"change_in_formation_energy_meV": [99, 50, 0, -51, -104], "mean_distance_from_C_to_its_6_nearest_La_Å": [2.769, 2.777, 2.786, 2.795, 2.804]}, "charge_-1": {"change_in_formation_energy_meV": [43, 38, 0, -84, -168], "mean_distance_from_C_to_its_6_nearest_La_Å": [2.71, 2.719, 2.727, 2.735, 2.743]}, "charge_-2": {"change_in_formation_energy_meV": [46, 57, 0, -148, -296], "mean_distance_from_C_to_its_6_nearest_La_Å": [2.659, 2.665, 2.671, 2.677, 2.683]}, "(0/-1)_above_the_valence_band_eV": [2.959, 3.003, 3.015, 2.982, 2.95], "(-1/-2)_above_the_valence_band_eV": [3.644, 3.66, 3.641, 3.577, 3.513]}, "uniaxial_stress_along_[1 0 0]_unless_another_is_named": {"strain_%": [-1.0, 0.0, 1.0], "stress_GPa": [-0.83, 0.0, 0.81], "volume_change_per_unit_strain": 0.13, "band_gap_eV": [5.257, 5.28, 5.249], "rise_of_the_valence_top_beyond_its_mean_slope_meV": [35, 0, 14], "charge_0": {"direction": ["[0 1 0]", null, "[1 1 0]"], "change_in_formation_energy_meV": [2, 0, -20], "mean_distance_from_C_to_its_6_nearest_La_Å": [2.784, 2.786, 2.787]}, "charge_-1": {"change_in_formation_energy_meV": [-27, 0, -24], "mean_distance_from_C_to_its_6_nearest_La_Å": [2.726, 2.727, 2.727]}, "charge_-2": {"change_in_formation_energy_meV": [-52, 0, -38], "mean_distance_from_C_to_its_6_nearest_La_Å": [2.67, 2.671, 2.672]}, "(0/-1)_above_the_valence_band_eV": [2.986, 3.015, 3.011], "(-1/-2)_above_the_valence_band_eV": [3.616, 3.641, 3.627]}}, "run_times": ["HSE06 relaxation and search for lower states of the perfect supercell, in the DFT code (120 atoms): 48 s on one H200.", "HSE06 relaxation and search for lower states, in the DFT code, 2 runs (120 atoms): 43 to 76 s each on one H200.", "HSE06 relaxations and searches for lower states under strain of the perfect supercell, in the DFT code, 5 runs (120 atoms): 47 to 87 s each on one H200.", "HSE06 relaxations and searches for lower states under strain, in the DFT code, 3 runs (120 atoms): 181 to 343 s each on one H200.", "HSE06 relaxation and search for lower states, in the DFT code (120 atoms): 55 s on one H100.", "DD-r²SCAN relaxation and search for lower states of the perfect supercell, in the DFT code (120 atoms): 39 s on one H200.", "DD-r²SCAN relaxation and search for lower states, in the DFT code, 3 runs (120 atoms): 48 to 132 s each on one H200.", "r²SCAN relaxation and search for lower states of the perfect supercell, in the DFT code (120 atoms): 177 s on 8 vCPUs (AMD EPYC).", "r²SCAN relaxation and search for lower states, in the DFT code, 3 runs (120 atoms): 350 to 1,209 s each on 8 vCPUs (AMD EPYC)."]}